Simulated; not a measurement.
{"formula": "Rh6Zn5P", "space_group": "Immm", "property": "Bader charges", "method": {"name": "r²SCAN, with Bader's analysis of the density", "program": "our DFT code", "known_error": "In our tests on over 100 crystals, our DFT code's and VASP's mean charges of an element differed by 0.01 e in the median, and by about 0.3 e at most, in perchlorates, where our DFT code's match a calculation with all the electrons."}, "notes": ["Sites are numbered by element in the order of the structure's list, and are given only where an element's atoms differ by 0.05 e or more.", "A Bader charge is not an oxidation state: in a salt it's usually smaller, and in an alloy it also counts how the atoms share the space.", "Our own script averages the atoms' charges, and gives any maximum of the density on a bond between two like atoms of a non-metal or metalloid to those atoms.", "Electrons between the atoms, as in an electride, count as an atom's unless the density has a maximum there."], "values": {"mean_charges_e": {"Rh": -0.4, "Zn": 0.48, "P": 0.01}, "charges_of_unlike_sites_e": {"Rh1": -0.31, "Rh2": -0.44}, "mean_basin_volumes_Å3": {"Rh": 15.5, "Zn": 10.5, "P": 11.9}}, "structure": {"cell": {"a": 4.186, "b": 6.003, "c": 12.519}, "sites": [["Rh", "4g", 0, 0.2718, 0], ["Rh", "8l", 0, 0.2366, 0.343], ["Zn", "2b", 0, 0.5, 0.5], ["Zn", "4i", 0, 0, 0.1646], ["Zn", "4j", 0.5, 0, 0.3178], ["P", "2c", 0.5, 0.5, 0]], "relaxed_in": "r²SCAN", "starting_structure": "a guess, made by putting other elements into another crystal's structure, and relaxing or resizing it with learned potentials"}, "ground_state": {"method": "r²SCAN", "program": "our DFT code", "energy_above_hull_meV_per_atom": 0, "magnetic_order": "none"}, "run_times": {"this_property": ["Our DFT code, r²SCAN single point with Bader charges (12 atoms, 540 k-points): 46 s on 4 vCPUs (AMD EPYC)."]}}